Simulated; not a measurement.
{"material": "F-43m AlAs(110) on F-43m TiNiSn(110)", "family": "junctions of semiconductors and insulators", "design": {"substrate": "TiNiSn", "film": "AlAs", "fit": 1}, "method": "One abrupt interface between two stoichiometric slabs in vacuum, at 0 K, with the film strained to the substrate. Indices are on the axes of each space group's standard setting. Each crystal was relaxed beforehand in r²SCAN+rVV10 in VASP. The learned potential PET-MAD ranked its faces and endings, and with D3 chose the arrangement, and but for magnetic metals and some other magnets set the film's thinning and inner displacements and each slab's far face, which DFT holds as they are. r²SCAN+rVV10 in our DFT code (PAW, 480 eV, dipole correction) relaxed up to 6 Å on each side of the interface, and the same atoms of each slab alone, for up to three pairs of endings. The values are those of the pair with the highest work of separation less the cost of its two cuts, which is the potential's less what the bare slabs gain in DFT. Band edges are those of the unstrained bulk crystals in HSE06, plus any spin–orbit shift from r²SCAN in VASP, lined up by the atoms' potentials in each slab's middle, and followed to the interface along any field there.", "check_against_measurements": {"summary": "The valence offsets were compared with published measurements on 103 pairs, whatever face was measured, and the conduction offsets on 40, many of them derived from measured gaps. They were 0.91 and 0.93 eV off (root mean square). Half of the valence offsets were within 0.38 eV, but 19 missed by over 1 eV, and the worst by 3.9 eV. Sorted afterwards, those with a face that is said to be made neutral by a partly filled plane, or with a warning of a field, did no better than predicting no change, and those with a gap of over 6 eV were about 1.2 eV off. The work and the dipole are unchecked. About a fifth of the library was added after this comparison: most of its magnets, ordered alloys and semimetals, every crystal of over 24 atoms, and those with Pr, Nd or a noble gas.", "properties": {"valence offset": {"bar": "missed, with a mean error in a change of 0.92 eV, against a bar of 0.35 and 1.76 for predicting no change", "least_change_taken_as_resolved": "0.95 eV"}, "conduction offset": {"bar": "missed, with a mean error in a change of 0.70 eV, against a bar of 0.35 and 1.42 for predicting no change", "least_change_taken_as_resolved": "0.95 eV"}}}, "known_limit": "Our DFT code often warns that a k-mesh, which is shifted off Γ, lacks the crystal's symmetry. For 107 bulk crystals with that warning, the HSE06 gaps were within 0.1 eV of VASP's. Its effect on the slabs is untested.", "warnings": ["Nothing tests how far the two crystals would react in time, or whether this interface could be grown. Other faces, endings or oxygen contents can give very different values."], "substrate": {"formula": "TiNiSn", "space_group": "F-43m", "lattice_lengths_A": [5.893, 5.893, 5.893], "face": "(110)", "cells_in_the_ending": 1, "outer_planes_before_relaxing": "TiNiSn, TiNiSn at 2.1 Å", "on_the_relaxed_bare_face": "each element's outermost atom lies at a depth of 0.0 Å for Sn, 0.3 Å for Ti and 0.3 Å for Ni", "hse06_gap_eV": 0.6, "r2scan_rvv10_gap_without_spin_orbit_coupling_eV": 0.54, "spin_orbit_coupling_included": true, "bare_ionisation_energy_eV": 4.86, "bare_electron_affinity_eV": 4.27}, "film": {"formula": "AlAs", "space_group": "F-43m", "lattice_lengths_A": [5.667, 5.667, 5.667], "face": "(110)", "cells_in_the_ending": 1, "outer_planes_before_relaxing": "AlAs, AlAs at 2.0 Å", "on_the_relaxed_bare_face": "each element's outermost atom lies at a depth of 0.0 Å for As and 0.7 Å for Al", "note": "The lattice lengths are the unstrained crystal's, and the bare levels the strained film's.", "hse06_gap_eV": 1.98, "r2scan_rvv10_gap_without_spin_orbit_coupling_eV": 1.76, "spin_orbit_coupling_included": true, "bare_ionisation_energy_eV": 5.92, "bare_electron_affinity_eV": 3.94}, "fit": "1 cell of AlAs(110) on 1 of TiNiSn(110), with [1-10] along [1-10], in 24.6 Å² and 51 atoms; the film is strained by +4.0% and +4.0% in the plane and −1.9% along its normal", "values": {"valence_offset_eV": -0.95, "conduction_offset_eV": 0.43, "work_of_separation_J_per_m2": 2.62, "shortest_distance_across_A": 2.33, "interface_dipole_eV": 0.1, "alignment": "straddling (type I), with the lower conduction edge in TiNiSn and the higher valence edge in TiNiSn"}, "standard_errors": {}, "definitions": {"valence_offset_eV": "The film's valence edge less the substrate's.", "conduction_offset_eV": "The film's conduction edge less the substrate's.", "work_of_separation_J_per_m2": "The energy to part the interface into two relaxed slabs, with the film still strained.", "shortest_distance_across_A": "The shortest distance between an atom of the substrate and one of the film.", "interface_dipole_eV": "How far joining raises the film's levels against the substrate's, from where a common vacuum level puts them."}, "search": ["the learned potential PET-MAD, with D3's dispersion, relaxed 32 placings, and has a work of separation of 2.54 J/m² for this one", "TiNiSn ends, before relaxing and in one cell of its face, in TiNiSn, TiNiSn at 2.1 Å", "AlAs ends, before relaxing and in one cell of its face, in AlAs, AlAs at 2.0 Å"], "other_endings": [], "bonding": "shortest distance across 2.33 Å (Al–Ni, the film's atom first); contacts within 1.17 times their covalent radii and 0.7 Å of both atoms' shortest: Al–Ni 4.1 per nm² at 2.33 Å, As–Ti 4.1 per nm² at 2.57 Å, As–Sn 4.1 per nm² at 2.77 Å, Al–Ti 8.1 per nm² at 2.92 Å", "structure": {"cell_A": [[4.167, 0.0, 0.0], [0.0, 5.893, 0.0], [0.0, 0.0, 53.76]], "symbols": "Ti Ni Sn Ti Ni Sn Ti Ni Sn Ti Ni Sn Ti Ni Sn Ti Ni Sn Ti Ni Sn Ti Ni Sn Ti Ni Sn Ti Ni Sn Ti Ni Sn Al As Al As Al As Al As Al As Al As Al As Al As Al As", "substrate_atoms": 33, "positions_from_the_learned_potential_A": [[0.0, 5.79, 7.74], [2.08, 4.35, 7.73], [0.0, 2.87, 7.45], [2.09, 2.94, 9.64], [0.0, 1.46, 9.67], [2.08, 0.01, 9.71], [0.0, 0.0, 11.77], [2.08, 4.42, 11.77], [4.17, 2.95, 11.75], [2.08, 2.95, 13.83], [0.0, 1.47, 13.83], [2.08, 0.0, 13.83], [0.0, 0.0, 15.92], [2.08, 4.42, 15.92], [0.0, 2.95, 15.92], [2.08, 2.95, 18.0], [0.0, 1.47, 18.0], [2.08, 0.0, 18.0], [0.0, 0.0, 20.08], [2.08, 4.42, 20.08], [0.0, 2.95, 20.08], [2.08, 2.95, 22.17], [0.0, 1.47, 22.17], [2.08, 0.0, 22.17], [0.0, 5.89, 24.24], [2.08, 4.41, 24.22], [4.16, 2.94, 24.26], [2.08, 2.94, 26.35], [4.17, 1.47, 26.35], [2.08, 0.0, 26.28], [4.17, 5.81, 28.35], [2.08, 4.45, 28.32], [4.17, 2.96, 28.45], [2.07, 0.23, 45.66], [4.16, 1.37, 46.31], [4.16, 2.75, 44.27], [2.07, 4.18, 44.2], [2.07, 5.71, 42.22], [4.15, 1.27, 42.24], [4.15, 2.76, 40.27], [2.07, 4.19, 40.27], [2.07, 5.7, 38.31], [4.15, 1.24, 38.31], [4.15, 2.76, 36.34], [2.07, 4.19, 36.34], [2.07, 5.7, 34.39], [4.15, 1.23, 34.38], [4.16, 2.79, 32.48], [2.08, 4.19, 32.42], [2.08, 5.57, 30.38], [4.16, 1.22, 30.57]], "relaxed_positions_A": [[0.0, 5.79, 7.74], [2.08, 4.35, 7.73], [0.0, 2.87, 7.45], [2.09, 2.94, 9.64], [0.0, 1.46, 9.67], [2.08, 0.01, 9.71], [0.0, 0.0, 11.77], [2.08, 4.42, 11.77], [4.17, 2.95, 11.75], [2.08, 2.95, 13.83], [0.0, 1.47, 13.83], [2.08, 0.0, 13.83], [0.0, 0.0, 15.92], [2.08, 4.42, 15.92], [0.0, 2.95, 15.92], [2.08, 2.95, 18.0], [0.0, 1.47, 18.0], [2.08, 0.0, 18.0], [0.0, 0.0, 20.08], [2.08, 4.42, 20.08], [0.0, 2.95, 20.08], [2.08, 2.95, 22.17], [0.0, 1.47, 22.17], [2.08, 0.0, 22.17], [-0.0, 5.89, 24.24], [2.08, 4.41, 24.24], [4.17, 2.94, 24.26], [2.08, 2.93, 26.34], [4.17, 1.48, 26.36], [2.08, 0.01, 26.28], [4.16, 5.82, 28.35], [2.08, 4.47, 28.33], [4.17, 2.99, 28.44], [2.08, 0.23, 45.68], [4.16, 1.37, 46.34], [4.16, 2.74, 44.3], [2.08, 4.17, 44.22], [2.08, 5.71, 42.25], [4.16, 1.26, 42.27], [4.16, 2.75, 40.3], [2.07, 4.19, 40.3], [2.07, 5.7, 38.33], [4.16, 1.24, 38.33], [4.16, 2.75, 36.37], [2.07, 4.19, 36.37], [2.07, 5.7, 34.4], [4.16, 1.23, 34.4], [4.16, 2.79, 32.48], [2.08, 4.19, 32.44], [2.08, 5.58, 30.38], [4.16, 1.22, 30.57]], "largest_force_eV_per_A": 0.034}, "run_times": ["structure search with the learned potential PET-MAD and D3 (51 atoms): 196 s on 16 vCPUs (AMD EPYC).", "r²SCAN+rVV10 potentials and edges of a bulk crystal in our DFT code, 2 runs (2 to 3 atoms): 4 to 7 s each on 16 vCPUs (AMD EPYC).", "HSE06 band edges of a bulk crystal in our DFT code, 2 runs (2 to 3 atoms): 6 to 9 s each on 16 vCPUs (AMD EPYC, Intel Xeon).", "r²SCAN+rVV10 relaxation of a slab in our DFT code, 3 runs (18 to 51 atoms): 19 to 88 s each on 16 vCPUs (AMD EPYC, Intel Xeon).", "r²SCAN+rVV10 single point of a slab in our DFT code, 3 runs (18 to 51 atoms): 8 to 142 s each on 16 vCPUs (AMD EPYC, Intel Xeon)."]}